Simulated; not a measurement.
{"property": "local vibrational modes of a defect", "host": "silicon", "formula": "Si", "defect": "C on a site of Si paired with an interstitial Cl", "symbol": "C_Si–Cl_i", "charge": "-1", "space_group_of_the_host": "Fd-3m", "series": ["Local modes of C on a site of Si paired with another defect, in silicon", "Local modes of C_Si–Cl_i in silicon, by charge", "Local modes of C_Si–Cl_i(-1) across hosts"], "method": "Every value is calculated by DFT, and not measured, in the plane-wave PAW program VASP 6.6.1, and is in the meta-GGA r²SCAN unless it's under another method's name. The cell has 216 sites, on the lattice of r²SCAN in our DFT code, with one mean-value k-point, a cutoff of 500 eV and the PAW files C_GW_new, Cl_GW and Si. Its charge has a uniform background, and its forces no correction for that. Each run began with a rough one in PBEsol, from neutral atoms, whose mismatch in charge can set off a BRMIX warning there. The form and spin that it starts from were the lowest at this charge in HSE06, in a search of many sites, shapes and spins in our DFT code, on an earlier build, in which this charge is stable for some Fermi levels. That leaves out states whose carrier spreads into the host's bands. Such a search misses a lower form in about 4% of cases. r²SCAN relaxed that start, and moved each light atom (C#2 and Cl#1) by ±0.02 Å along three axes. The other force constants began as the perfect supercell's in r²SCAN, with guessed springs for new bonds. Those that a local mode needs were then calculated, by further moves along it, until at least 95% of it lay along calculated moves. That analysis is by our own code. To compare methods, r²SCAN, the screened hybrid HSE06 and the GGAs PBEsol and RPBE were each set to relax the defect in a cell of 64 sites with one k-point, and to move it there along the highest of those modes, up to three (only the highest of a degenerate set), allowing for a small change in their shape. All keep that one lattice. Each method's own would change its values. There is no dispersion term, spin–orbit coupling, temperature or zero-point expansion of the lattice.", "lab_check": "For modes of heavier atoms, r²SCAN passed a check against 45 measured lines in semiconductors, with none in an oxide. It found no mode for one. Its harmonic values of the rest were 2.0% off on average and 9% at worst, and its changes between defects in one host were 8% off, with the right sign in 269 of the 270 that were over 3%. HSE06 was about 2% off, and PBEsol and RPBE 3 to 4% too low. Over both H and heavier atoms, 45 isotope shifts were 4.6% off. Most of the measured lines were read in abstracts, reviews and tables, and no mode in a gap of the host's bands was among them.", "known_error": "In four defects in silicon, a 2×2×2 k-mesh changed the local modes in this cell by at most 1.3%. But it changed the two of H beside Pt by 6% and 25%, and H beside Ag didn't converge on it, so a defect with a deep level and a soft bond can be much further off. Harder PAW files at 950 eV changed 115 defects' modes by 0.5% on average and 7% at most. Moving every atom changed three defects' by at most 0.2%. A mode near a band's edge can count as local in one cell and not in another, and one can be missed if it's weakly localised, above all in a gap, or if it lies mostly on a displaced neighbour. Under 1,000 cm⁻¹ HSE06's values, which come from its forces, are now and then rough. ", "definitions": "A local mode here lies outside the perfect crystal's phonon bands (over 1% above their top, or in a gap and 2.5% clear of them), and has at least 30% of its kinetic energy on the light atoms and their neighbours. The defect's other atoms may have modes of their own, which are given apart, and only where they were calculated and lie over 2% above the bands. The point group is that of the atoms within about 3 Å of the defect, to 0.05 Å. Modes that it makes degenerate are given as one, at their mean, since the cell's shape and its k-points can split them, and can lower the point group too. Wavenumbers are harmonic unless they're called anharmonic, and are for each element's commonest isotope. Whether a mode shows in infrared absorption or Raman scattering isn't calculated. A light atom's force constants and own wavenumbers are with every other atom held, along its three principal axes, and aren't lines of a spectrum. Its quartiles are those of the wavenumbers among which its kinetic energy along that axis is shared once all atoms move. Inside the host's bands these are rough, since they rest mostly on the perfect crystal's force constants, and are no sharp lines. A small v is a vacancy.", "notes": ["In the search this charge was stable over less than 0.15 eV of Fermi levels in HSE06 and not stable in r²SCAN, so it may not occur in equilibrium."], "structure_in_r²SCAN": {"shape": "One Cl lies between the sites, with 1 Si at 2.04 Å and 1 C at 2.49 Å. One C lies between the sites, with 3 Si at 1.90 Å. A 4-fold site of Si is empty, 1.19 Å from the Cl and 1.29 Å from the C. Those two atoms are 2.49 Å apart.", "point_group": "Cs, but within 0.15 Å of C3v", "atoms_Å": {"Cl#1": "0.000 0.000 0.000", "C#2": "1.464 -1.382 -1.462", "Si#3": "2.075 0.305 -2.073", "Si#4": "2.080 -1.993 0.225", "Si#5": "-0.222 -1.995 -2.080", "Si#6": "-1.157 1.224 1.158"}, "largest_force_left_eV/Å": 0.005}, "electrons_in_r²SCAN": {"net_spin_μB": 0, "least_gap_within_one_spin_at_the_k_point_eV": 0.52, "energies_of_other_net_spins_above_it_unrelaxed_with_64_sites_and_one_k_point_eV": {"2 μB": 0.43}}, "top_of_the_host's_phonon_bands_in_r²SCAN": "519 cm⁻¹, from the force constants of a perfect cell of 216 sites.", "local_modes": [{"r²SCAN_wavenumber_cm⁻¹": 725, "degeneracy": 1, "lies": "40% above the host's phonon bands", "shares_of_its_kinetic_energy": {"C#2": 0.8, "Si#5": 0.11, "Si#4": 0.09}, "moves_for_a_longest_of_1": {"C#2": "0.74 0.07 0.67", "Si#3": "-0.04 -0.02 -0.02", "Si#4": "-0.09 0.05 -0.19", "Si#5": "-0.21 -0.07 -0.10"}, "changes_of_bonds_with_those_moves": {"C#2–Si#3": -0.11, "C#2–Si#5": 1.14, "C#2–Si#4": -1.02}, "direction_of_C#2's_move": "5° from a ⟨110⟩ direction", "isotopes_in_r²SCAN": [{"change": "¹³C in place of ¹²C at C#2", "wavenumber_cm⁻¹": 702, "shift_cm⁻¹": -22.6}], "by_method_with_64_sites_and_one_k_point_cm⁻¹": {"r²SCAN": 715, "HSE06": 729, "PBEsol": 707, "RPBE": 698}, "methods'_range_as_%_of_their_mean": 4.4}, {"r²SCAN_wavenumber_cm⁻¹": 721, "degeneracy": 1, "lies": "39% above the host's phonon bands", "shares_of_its_kinetic_energy": {"C#2": 0.8, "Si#3": 0.13, "Si#4": 0.04, "Si#5": 0.03}, "moves_for_a_longest_of_1": {"C#2": "-0.35 -0.81 0.47", "Si#3": "0.09 0.23 -0.09", "Si#4": "-0.03 0.08 -0.13", "Si#5": "0.09 0.07 0.01"}, "changes_of_bonds_with_those_moves": {"C#2–Si#3": 1.25, "C#2–Si#5": -0.52, "C#2–Si#4": -0.72}, "direction_of_C#2's_move": "20° from a ⟨111⟩ direction", "isotopes_in_r²SCAN": [{"change": "¹³C in place of ¹²C at C#2", "wavenumber_cm⁻¹": 699, "shift_cm⁻¹": -22.4}, {"change": "³⁰Si in place of ²⁸Si at Si#3", "wavenumber_cm⁻¹": 718, "shift_cm⁻¹": -3.1}], "by_method_with_64_sites_and_one_k_point_cm⁻¹": {"r²SCAN": 697, "HSE06": 712, "PBEsol": 690, "RPBE": 682}, "methods'_range_as_%_of_their_mean": 4.3}, {"r²SCAN_wavenumber_cm⁻¹": 559, "degeneracy": 1, "lies": "8% above the host's phonon bands", "motion": "It mainly stretches Si#6–Cl#1.", "shares_of_its_kinetic_energy": {"Cl#1": 0.54, "Si#6": 0.38, "C#2": 0.05}, "moves_for_a_longest_of_1": {"Cl#1": "0.57 -0.59 -0.57", "C#2": "-0.28 0.31 0.28", "Si#3": "-0.03 -0.06 0.03", "Si#4": "-0.03 0.02 -0.05", "Si#5": "0.05 0.02 0.03", "Si#6": "-0.51 0.59 0.50"}, "changes_of_bonds_with_those_moves": {"C#2–Si#3": -0.17, "C#2–Si#5": -0.12, "C#2–Si#4": -0.12, "Cl#1–Si#6": 1.93, "Cl#1–C#2": -1.5}, "direction_of_Cl#1's_move": "1° from a ⟨111⟩ direction", "isotopes_in_r²SCAN": [{"change": "¹³C in place of ¹²C at C#2", "wavenumber_cm⁻¹": 558, "shift_cm⁻¹": -0.9}, {"change": "³⁷Cl in place of ³⁵Cl at Cl#1", "wavenumber_cm⁻¹": 551, "shift_cm⁻¹": -8.2}, {"change": "³⁰Si in place of ²⁸Si at Si#6", "wavenumber_cm⁻¹": 552, "shift_cm⁻¹": -6.8}], "by_method_with_64_sites_and_one_k_point_cm⁻¹": {"r²SCAN": 561, "HSE06": 575, "PBEsol": 520, "RPBE": 527}, "methods'_range_as_%_of_their_mean": 10.1}], "light_atoms_in_r²SCAN": [{"atom": "C#2", "neighbours_Å": {"Si#3": 1.896, "Si#5": 1.897, "Si#4": 1.897}, "principal_axes": [{"axis": "0.73 0.06 0.68", "force_constant_eV/Å²": 19.1, "own_wavenumber_cm⁻¹": 657, "quartiles_cm⁻¹": [720, 720, 720]}, {"axis": "-0.36 -0.81 0.46", "force_constant_eV/Å²": 18.9, "own_wavenumber_cm⁻¹": 654, "quartiles_cm⁻¹": [720, 720, 720]}, {"axis": "-0.57 0.58 0.57", "force_constant_eV/Å²": 7.71, "own_wavenumber_cm⁻¹": 418, "quartiles_cm⁻¹": [420, 430, 430]}]}, {"atom": "Cl#1", "neighbours_Å": {"Si#6": 2.044, "C#2": 2.488}, "angle_between_them_°": 177, "principal_axes": [{"axis": "-0.57 0.59 0.57", "force_constant_eV/Å²": 24.7, "own_wavenumber_cm⁻¹": 438, "quartiles_cm⁻¹": [210, 560, 560]}, {"axis": "-0.39 -0.81 0.44", "force_constant_eV/Å²": 1.09, "own_wavenumber_cm⁻¹": 92, "quartiles_cm⁻¹": [60, 60, 60]}, {"axis": "0.72 0.03 0.69", "force_constant_eV/Å²": 1.06, "own_wavenumber_cm⁻¹": 91, "quartiles_cm⁻¹": [60, 60, 60]}]}], "bonds_by_method_with_64_sites_and_one_k_point_Å": {"mean from C#2 to Si#3, Si#5 and Si#4": {"r²SCAN": 1.907, "HSE06": 1.903, "PBEsol": 1.91, "RPBE": 1.919}, "Cl#1–Si#6": {"r²SCAN": 2.044, "HSE06": 2.041, "PBEsol": 2.078, "RPBE": 2.074}}, "host_crystal": {"primitive_cell_Å": ["0.0000 2.7221 -2.7221", "-2.7221 -2.7221 0.0000", "0.0000 2.7221 2.7221"], "supercell_matrices": {"216 sites": [[-3, -6, -3], [-3, 0, 3], [-3, 0, -3]], "64 sites": [[-2, -4, -2], [-2, 0, 2], [-2, 0, -2]]}}, "run_times": ["r²SCAN relaxation, force constants and local modes, in VASP, in the main cell (217 atoms): 4,084 s on 32 vCPUs (Intel Xeon).", "r²SCAN relaxation and displacements, in VASP, in the small cell (65 atoms): 365 s on 16 vCPUs (Intel Xeon).", "HSE06 relaxation and displacements, in VASP, in the small cell (65 atoms): 1,278 s on 16 vCPUs (AMD EPYC).", "PBEsol relaxation and displacements, in VASP, in the small cell (65 atoms): 142 s on 16 vCPUs (Intel Xeon).", "RPBE relaxation and displacements, in VASP, in the small cell (65 atoms): 139 s on 16 vCPUs (AMD EPYC).", "r²SCAN single point at another spin, in VASP, in the small cell (65 atoms): 65 s on 16 vCPUs (AMD EPYC)."]}